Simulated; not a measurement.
{"series": "Single impacts of Ar at 25 eV on bare faces of the class: group IV, along the normal, aimed at a point 0.1 Å from the middle of the widest gap between the top atoms", "what_changes": "the material or face, and with it the cell", "about": "These values are gathered from the members' own records, and the series may have further members that aren't given here. A pair of members is compared in the methods that have both. The methods disagree on it if two put it in opposite orders, each by more than any stated margin, and it's otherwise too close to tell if one is within that margin. Signs are counted likewise. A percentage is null where the mean size is within the margin. Agreement between methods doesn't show that they're right.", "quantities": [{"quantity": "the share of its energy that the projectile takes away, in %", "methods_and_checks": ["Each value is from one trajectory of a neutral atom into a slab at rest, by Born–Oppenheimer dynamics in VASP in the functional that is named. It hasn't been checked against measurements. The periodic cells are small, which can change what leaves and the damage. Such cells were tested against much larger ones with Ar, on a learned potential. Where either cell lost an atom off its top, both lost as many in about 70%. The counts of broken bonds differed by 28% of their mean. Bonds are judged by distance."], "members": [{"member": "bare Ge(100), with buckled dimers (p(2×2))", "note": "In r²SCAN: The Ar is reflected, and keeps 3.22 eV (12.9% of its energy). Nothing else leaves within 367 fs. Its own record lists a doubt.", "r²SCAN": 12.9}, {"member": "bare Si(100), with buckled dimers (p(2×2))", "note": "In r²SCAN: The Ar is reflected, and keeps 0.78 eV (3.1% of its energy). Nothing else leaves within 700 fs. The impact reaches the slab's back, so the slab wasn't relaxed. Its own record lists a doubt.", "r²SCAN": 3.1}, {"member": "bare Si₀.₅Ge₀.₅(100), with buckled dimers (p(2×2))", "note": "In r²SCAN: The Ar is reflected, and keeps 6.71 eV (26.8% of its energy). Nothing else leaves within 527 fs. Once relaxed, atoms of the slab that have moved by over 1 Å: 1 Ge and 1 Si (the deepest began 4.4 Å beneath the host's top). The furthest move is 2.50 Å. Bonds between its remaining atoms that are broken: 3 Si–Si and 3 Ge–Ge. New ones: 6 Ge–Si (2.41 to 2.43 Å). That is only a rearrangement, within 0.2 eV of the untouched slab's energy.", "r²SCAN": 26.8}]}, {"quantity": "the projectile's greatest depth beneath the host's highest atom, in Å", "methods_and_checks": ["Each value is from one trajectory of a neutral atom into a slab at rest, by Born–Oppenheimer dynamics in VASP in the functional that is named. It hasn't been checked against measurements."], "members": [{"member": "bare Ge(100), with buckled dimers (p(2×2))", "note": "Its own record lists a doubt.", "r²SCAN": 1.61}, {"member": "bare Si(100), with buckled dimers (p(2×2))", "note": "Its own record lists a doubt.", "r²SCAN": 2.93}, {"member": "bare Si₀.₅Ge₀.₅(100), with buckled dimers (p(2×2))", "r²SCAN": 1.75}]}, {"quantity": "the greatest kinetic energy of any of the slab's atoms, in eV", "methods_and_checks": ["Each value is from one trajectory of a neutral atom into a slab at rest, by Born–Oppenheimer dynamics in VASP in the functional that is named. It hasn't been checked against measurements."], "members": [{"member": "bare Ge(100), with buckled dimers (p(2×2))", "note": "Its own record lists a doubt.", "r²SCAN": 12.53}, {"member": "bare Si(100), with buckled dimers (p(2×2))", "note": "Its own record lists a doubt.", "r²SCAN": 12.77}, {"member": "bare Si₀.₅Ge₀.₅(100), with buckled dimers (p(2×2))", "r²SCAN": 8.1}]}, {"quantity": "the potential energy at the step with the greatest force on the projectile, in eV", "methods_and_checks": ["Single points in VASP on structures from one r²SCAN trajectory for each member, counted from the slab at rest and the projectile far away. All the methods share those structures, and what an impact leaves is partly chance, so their agreement doesn't make a jump between members a trend. No such energy has been checked against a measurement."], "members": [{"member": "bare Ge(100), with buckled dimers (p(2×2))", "note": "Its own record lists a doubt.", "r²SCAN": 17.16, "r²SCAN+rVV10": 16.93, "PBEsol": 16.02, "RPBE": 17.68}, {"member": "bare Si(100), with buckled dimers (p(2×2))", "note": "Its own record lists a doubt.", "r²SCAN": 13.47, "r²SCAN+rVV10": 13.29, "PBEsol": 12.56, "RPBE": 13.96}, {"member": "bare Si₀.₅Ge₀.₅(100), with buckled dimers (p(2×2))", "r²SCAN": 15.56, "r²SCAN+rVV10": 15.34, "PBEsol": 14.47, "RPBE": 16.08}], "agreement": {"margin": 0.2, "all methods": {"on_each_member's_sign": {"agree": 3, "disagree": 0}, "on_each_pair's_order": {"agree": 3, "disagree": 0}}, "r²SCAN+rVV10 against r²SCAN": {"on_each_member's_sign": {"agree": 3, "disagree": 0}, "on_each_pair's_order": {"agree": 3, "disagree": 0}, "mean_difference": -0.21, "mean_absolute_difference_as_percent_of_the_mean_size": 1.4, "mean_absolute_difference_in_changes_between_members_as_percent_of_their_mean_size": 1.4}, "PBEsol against r²SCAN": {"on_each_member's_sign": {"agree": 3, "disagree": 0}, "on_each_pair's_order": {"agree": 3, "disagree": 0}, "mean_difference": -1.05, "mean_absolute_difference_as_percent_of_the_mean_size": 6.8, "mean_absolute_difference_in_changes_between_members_as_percent_of_their_mean_size": 6.2}, "RPBE against r²SCAN": {"on_each_member's_sign": {"agree": 3, "disagree": 0}, "on_each_pair's_order": {"agree": 3, "disagree": 0}, "mean_difference": 0.51, "mean_absolute_difference_as_percent_of_the_mean_size": 3.3, "mean_absolute_difference_in_changes_between_members_as_percent_of_their_mean_size": 0.8}}}]}